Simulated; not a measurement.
{"material": "Fm-3m TbTe(100) on Cc Cu₂GeS₃(010)", "family": "metals on semiconductors and insulators", "design": {"substrate": "Cu2GeS3", "film": "TbTe", "fit": 1}, "method": "One abrupt interface between two stoichiometric slabs in vacuum, at 0 K, with the film strained to the substrate. Indices are on the axes of each space group's standard setting. Each crystal was relaxed beforehand in r²SCAN+rVV10 in VASP. The learned potential PET-MAD ranked its faces and endings, and with D3 chose the arrangement, and but for magnetic metals and some other magnets set the film's thinning and inner displacements and each slab's far face, which DFT holds as they are. r²SCAN+rVV10 in our DFT code (PAW, 480 eV, dipole correction) relaxed up to 6 Å on each side of the interface, and the same atoms of each slab alone, for up to three pairs of endings. The values are those of the pair with the highest work of separation less the cost of its two cuts, which is the potential's less what the bare slabs gain in DFT. Band edges are those of the unstrained bulk crystals in HSE06, plus any spin–orbit shift from r²SCAN in VASP, lined up by the atoms' potentials in each slab's middle, and followed to the interface along any field there.", "check_against_measurements": {"summary": "The barriers were compared with published measurements on 249 pairs, whatever face was measured and with a pair's two barriers related by its measured gap, and were 0.45 eV off for electrons and 0.53 for holes (root mean square), with the largest misses on wide gaps. Their differences between two substrates under one metal beat predicting none, though for electrons only narrowly without the gaps of over 5 eV, but those between two metals on one substrate didn't: they were 0.44 eV off against 0.38, though 70% of those measured at 0.2 eV or more had the right sign. The works were compared with those of 62 pairs, mostly from liquid drops on ceramics or glass and then raised by 28% (the median by which the solid metals' calculated surface energies exceed their liquids' measured surface tensions), and were 0.76 J/m² too high on average, most of all on nitrides, SiC and diamond, and their differences were worse than predicting none (1.04 against 0.54 J/m²). The dipole is unchecked. Where two metals' barriers were calculated to differ by 0.65 eV or more, the measured difference was typically a third of that, so a ranking of metals is the calculation's, and may not hold in real contacts. The 25 electron barriers that were calculated at 0.6 eV or less, with 1.5 eV or more for holes, were 0.5 eV too low on average. About a fifth of the library was added after this comparison: most of its magnets, ordered alloys and semimetals, every crystal of over 24 atoms, and those with Pr, Nd or a noble gas. Eleven electron barriers with those metals, seven of them Cr's, were then 0.77 eV off, or 0.43 without Cr on BN, which was 2.2 eV too low. Three more were stopped unfinished.", "properties": {"electron barrier": {"bar": "missed, with an error in a change of substrate of 0.63 eV, against a bar of 0.40 and 1.31 for predicting no change", "least_change_taken_as_resolved": "0.65 eV"}, "hole barrier": {"bar": "missed, with an error in a change of substrate of 0.80 eV, against a bar of 0.40 and 1.71 for predicting no change", "least_change_taken_as_resolved": "0.8 eV"}}, "failed": {"a barrier's change between two metals on one substrate": "an error of 0.44 eV, against a bar of 0.40 and 0.38 for predicting no change", "work of separation": "an error in a change of 1.04 J/m², against a bar of 0.45 and 0.54 for predicting no change"}}, "known_limit": "Against measurements of liquid metals on crystals with a gap, this method's works of separation did worse than predicting no change. They are those of ideal, clean faces, and can be many times the measured ones, above all on diamond, SiC and nitrides. Where our DFT code holds a lanthanide's 4f shell in the core, it uses pslibrary's PAW files with an added f projector. That projector was set by agreement with VASP, so a repeat in VASP isn't wholly independent. Our DFT code often warns that a k-mesh, which is shifted off Γ, lacks the crystal's symmetry. For 107 bulk crystals with that warning, the HSE06 gaps were within 0.1 eV of VASP's. Its effect on the slabs is untested.", "warnings": ["The 4f electrons of Tb are held in the core, as for a trivalent atom, by pslibrary's PAW files with an added f projector that was set by agreement with VASP.", "Nothing tests how far the two crystals would react in time, or whether this interface could be grown. Other faces, endings or oxygen contents can give very different values."], "caution": "Some of these results are doubtful; see the notes after them.", "substrate": {"formula": "Cu2GeS3", "space_group": "Cc", "lattice_lengths_A": [6.401, 11.17, 6.419], "face": "(010)", "cells_in_the_ending": 1, "outer_planes_before_relaxing": "CuGeS₂, Cu₂S₂ at 1.9 Å", "on_the_relaxed_bare_face": "each element's outermost atom lies at a depth of 0.0 Å for S, 0.7 Å for Ge and 0.8 Å for Cu", "hse06_gap_eV": 1.23, "r2scan_rvv10_gap_without_spin_orbit_coupling_eV": 0.46, "spin_orbit_coupling_included": true, "bare_ionisation_energy_eV": 5.76, "bare_electron_affinity_eV": 4.53}, "film": {"formula": "TbTe", "space_group": "Fm-3m", "lattice_lengths_A": [6.145, 6.145, 6.145], "face": "(100)", "cells_in_the_ending": 1, "outer_planes_before_relaxing": "TbTe, TbTe at 3.1 Å", "on_the_relaxed_bare_face": "each element's outermost atom lies at a depth of 0.0 Å for Te and 0.6 Å for Tb", "note": "The lattice lengths are the unstrained crystal's, and the bare levels the strained film's.", "bare_work_function_eV": 3.19}, "fit": "6 cells of TbTe(100) on 3 of Cu₂GeS₃(010), with [001] along [100], in 116.5 Å² and 192 atoms; the film is strained by +4.2% and −1.3% in the plane and −0.1% along its normal", "values": {"electron_barrier_eV": 0.11, "hole_barrier_eV": 1.12, "work_of_separation_J_per_m2": 1.54, "shortest_distance_across_A": 2.63, "interface_dipole_eV": -1.45}, "standard_errors": {"electron_barrier_eV": 0.2, "hole_barrier_eV": 0.2, "interface_dipole_eV": 0.2}, "definitions": {"electron_barrier_eV": "The substrate's conduction edge less the Fermi level.", "hole_barrier_eV": "The Fermi level less the substrate's valence edge.", "work_of_separation_J_per_m2": "The energy to part the interface into two relaxed slabs, with the film still strained.", "shortest_distance_across_A": "The shortest distance between an atom of the substrate and one of the film.", "interface_dipole_eV": "How far joining raises the film's levels against the substrate's, from where a common vacuum level puts them.", "standard_errors": "Rough allowances for tied endings, a field in a slab, charge in r²SCAN's bands or a semimetal's gap on the k-mesh. They aren't statistical, and leave out the method's own error."}, "search": ["the learned potential PET-MAD, with D3's dispersion, relaxed 32 placings, and has a work of separation of 1.47 J/m² for this one", "Cu₂GeS₃ ends, before relaxing and in one cell of its face, in CuGeS₂, Cu₂S₂ at 1.9 Å", "TbTe ends, before relaxing and in one cell of its face, in TbTe, TbTe at 3.1 Å", "the potential has no spin, and was given Y in place of Tb"], "other_endings": [], "bonding": "shortest distance across 2.63 Å (Tb–S, the film's atom first); contacts within 1.17 times their covalent radii and 0.7 Å of both atoms' shortest: Tb–S 8.6 per nm² at 2.63–3.23 Å, Tb–Ge 4.3 per nm² at 2.87–2.94 Å, Tb–Cu 2.6 per nm² at 2.93–3.26 Å", "structure": {"cell_A": [[6.401, 0.0, 0.0], [-0.113, 18.202, 0.0], [0.0, 0.0, 48.0]], "symbols": "S S Cu Ge S Cu Cu S Ge Cu S S S S Cu Ge S Cu Cu S Ge Cu S S S S Cu Ge S Cu Cu S Ge Cu S S S S Cu Ge S Cu Cu S Ge Cu S S S S Cu Ge S Cu Cu S Ge Cu S S S S Cu Ge S Cu Cu S Ge Cu S S S S Cu Ge S Cu Cu S Ge Cu S S S S Cu Ge S Cu Cu S Ge Cu S S S S Cu Ge S Cu Cu S Ge Cu S S S S Cu Ge S Cu Cu S Ge Cu S S S S Cu Ge S Cu Cu S Ge Cu S S S S Cu Ge S Cu Cu S Ge Cu S S Tb Te Tb Te Tb Te Tb Te Tb Te Tb Te Tb Te Tb Te Tb Te Tb Te Tb Te Tb Te Tb Te Tb Te Tb Te Tb Te Tb Te Tb Te Tb Te Tb Te Tb Te Tb Te Tb Te Tb Te", "substrate_atoms": 144, "positions_from_the_learned_potential_A": [[4.35, 5.29, 7.32], [0.08, 2.34, 7.42], [2.52, 6.31, 8.11], [4.62, 3.26, 8.0], [3.25, 2.24, 9.37], [5.27, 6.01, 9.31], [1.08, 2.99, 9.39], [1.06, 5.29, 9.46], [2.18, 5.94, 11.24], [4.25, 3.04, 11.27], [4.3, 5.33, 11.27], [0.01, 2.22, 11.29], [1.05, 5.26, 13.14], [3.25, 2.28, 13.16], [5.3, 6.07, 13.17], [1.14, 2.92, 13.2], [0.02, 2.26, 14.98], [2.13, 6.07, 14.99], [4.28, 3.03, 15.04], [4.27, 5.3, 15.04], [5.39, 5.95, 16.83], [1.05, 3.03, 16.86], [1.1, 5.31, 16.86], [3.2, 2.22, 16.88], [4.25, 5.26, 18.73], [0.05, 2.28, 18.75], [2.1, 6.07, 18.75], [4.34, 2.92, 18.78], [3.22, 2.26, 20.57], [5.33, 6.07, 20.57], [1.08, 3.03, 20.62], [1.07, 5.3, 20.63], [2.19, 5.95, 22.41], [4.25, 3.03, 22.44], [4.3, 5.31, 22.45], [-0.0, 2.22, 22.47], [1.05, 5.28, 24.32], [3.26, 2.32, 24.34], [5.34, 6.12, 24.28], [1.15, 2.95, 24.32], [0.0, 2.24, 26.07], [2.14, 6.02, 26.22], [4.23, 3.05, 26.28], [4.29, 5.31, 26.12], [5.02, 5.77, 28.13], [1.51, 3.13, 27.42], [1.0, 5.21, 28.05], [3.39, 2.23, 28.24], [0.04, 11.36, 7.32], [2.18, 8.4, 7.42], [4.62, 12.37, 8.11], [0.31, 9.33, 8.0], [5.35, 8.31, 9.37], [0.96, 12.07, 9.31], [3.18, 9.05, 9.39], [3.16, 11.35, 9.46], [4.27, 12.01, 11.24], [-0.05, 9.11, 11.27], [-0.01, 11.39, 11.27], [2.11, 8.29, 11.29], [3.14, 11.33, 13.14], [5.35, 8.34, 13.16], [0.99, 12.13, 13.17], [3.23, 8.98, 13.2], [2.12, 8.33, 14.98], [4.22, 12.13, 14.99], [-0.02, 9.1, 15.04], [-0.03, 11.36, 15.04], [1.08, 12.02, 16.83], [3.14, 9.1, 16.86], [3.19, 11.38, 16.86], [5.3, 8.29, 16.88], [-0.06, 11.33, 18.73], [2.15, 8.34, 18.75], [4.19, 12.13, 18.75], [0.03, 8.98, 18.78], [5.32, 8.33, 20.57], [1.02, 12.13, 20.57], [3.18, 9.1, 20.62], [3.17, 11.36, 20.63], [4.28, 12.02, 22.41], [-0.06, 9.1, 22.44], [-0.01, 11.38, 22.45], [2.1, 8.29, 22.47], [3.16, 11.34, 24.36], [5.35, 8.37, 24.36], [1.05, 12.16, 24.28], [3.23, 8.98, 24.39], [2.14, 8.34, 26.23], [4.29, 12.13, 26.28], [6.34, 9.06, 26.32], [0.0, 11.33, 26.13], [0.63, 11.88, 28.14], [3.58, 9.32, 27.66], [3.2, 11.47, 28.23], [5.43, 8.17, 28.22], [2.14, 17.43, 7.32], [4.27, 14.47, 7.42], [0.43, 0.24, 8.11], [2.41, 15.39, 8.0], [1.04, 14.38, 9.37], [3.06, 18.14, 9.31], [5.27, 15.12, 9.39], [5.25, 17.42, 9.46], [-0.03, 18.07, 11.24], [2.04, 15.18, 11.27], [2.09, 17.46, 11.27], [4.2, 14.35, 11.29], [5.24, 17.39, 13.14], [1.04, 14.41, 13.16], [3.09, 18.2, 13.17], [5.33, 15.05, 13.2], [4.21, 14.4, 14.98], [-0.08, 18.2, 14.99], [2.07, 15.17, 15.04], [2.06, 17.43, 15.04], [3.18, 18.09, 16.83], [5.24, 15.17, 16.86], [5.29, 17.45, 16.86], [0.99, 14.36, 16.88], [2.04, 17.39, 18.73], [4.24, 14.41, 18.75], [-0.11, 18.2, 18.75], [2.13, 15.05, 18.78], [1.01, 14.4, 20.57], [3.12, 18.2, 20.57], [5.27, 15.17, 20.62], [5.26, 17.43, 20.63], [-0.02, 18.09, 22.41], [2.04, 15.17, 22.44], [2.09, 17.45, 22.45], [4.19, 14.36, 22.47], [5.26, 17.39, 24.33], [1.01, 14.43, 24.34], [3.29, 0.07, 24.23], [5.29, 15.04, 24.37], [4.09, 14.43, 26.19], [0.05, 18.17, 26.11], [1.89, 15.26, 26.27], [2.23, 17.49, 26.13], [2.96, 17.91, 28.15], [5.47, 15.55, 27.51], [5.55, 17.69, 28.15], [0.84, 14.32, 28.09], [5.02, 10.18, 40.1], [1.82, 10.18, 40.68], [1.83, 10.17, 37.56], [5.03, 10.17, 37.18], [5.08, 10.19, 34.23], [1.88, 10.18, 34.2], [1.93, 10.42, 30.4], [5.12, 10.34, 31.22], [4.98, 16.25, 40.1], [1.78, 16.25, 40.68], [1.79, 16.24, 37.56], [4.99, 16.24, 37.18], [4.97, 16.2, 34.2], [1.75, 16.25, 34.31], [1.03, 16.3, 29.82], [4.67, 16.04, 31.17], [1.8, 13.21, 40.1], [5.0, 13.21, 40.68], [5.01, 13.21, 37.56], [1.81, 13.21, 37.18], [1.8, 13.22, 34.23], [5.02, 13.2, 34.33], [4.85, 13.11, 29.75], [1.88, 13.36, 31.24], [5.06, 4.11, 40.1], [1.86, 4.11, 40.68], [1.87, 4.1, 37.56], [5.07, 4.11, 37.18], [5.05, 4.08, 34.2], [1.87, 4.11, 34.24], [2.25, 4.09, 30.05], [5.25, 4.0, 31.19], [1.88, 1.08, 40.1], [5.08, 1.08, 40.68], [5.09, 1.07, 37.56], [1.88, 1.07, 37.18], [1.73, 1.07, 34.2], [4.97, 1.04, 34.21], [4.74, 0.95, 30.29], [1.58, 1.08, 31.16], [1.84, 7.15, 40.1], [5.04, 7.15, 40.68], [5.05, 7.14, 37.56], [1.85, 7.14, 37.18], [1.98, 7.14, 34.18], [5.14, 7.14, 34.13], [5.1, 7.23, 30.65], [1.97, 7.25, 31.08]], "relaxed_positions_A": [[4.35, 5.29, 7.32], [0.08, 2.34, 7.42], [2.52, 6.31, 8.11], [4.62, 3.26, 8.0], [3.25, 2.24, 9.37], [5.27, 6.01, 9.31], [1.08, 2.99, 9.39], [1.06, 5.29, 9.46], [2.18, 5.94, 11.24], [4.25, 3.04, 11.27], [4.3, 5.33, 11.27], [0.01, 2.22, 11.29], [1.05, 5.26, 13.14], [3.25, 2.28, 13.16], [5.3, 6.07, 13.17], [1.14, 2.92, 13.2], [0.02, 2.26, 14.98], [2.13, 6.07, 14.99], [4.28, 3.03, 15.04], [4.27, 5.3, 15.04], [5.39, 5.95, 16.83], [1.05, 3.03, 16.86], [1.1, 5.31, 16.86], [3.2, 2.22, 16.88], [4.25, 5.26, 18.73], [0.05, 2.28, 18.75], [2.1, 6.07, 18.75], [4.34, 2.92, 18.78], [3.22, 2.26, 20.57], [5.33, 6.07, 20.57], [1.08, 3.03, 20.62], [1.07, 5.3, 20.63], [2.19, 5.95, 22.41], [4.25, 3.03, 22.44], [4.3, 5.31, 22.45], [-0.0, 2.22, 22.47], [1.04, 5.29, 24.33], [3.24, 2.33, 24.34], [5.32, 6.1, 24.32], [1.12, 2.94, 24.34], [-0.05, 2.2, 26.06], [2.1, 6.06, 26.27], [4.19, 3.01, 26.32], [4.25, 5.28, 26.13], [5.01, 5.81, 28.13], [1.39, 3.14, 27.46], [0.95, 5.22, 28.08], [3.26, 2.24, 28.26], [0.04, 11.36, 7.32], [2.18, 8.4, 7.42], [4.62, 12.37, 8.11], [0.31, 9.33, 8.0], [5.35, 8.31, 9.37], [0.96, 12.07, 9.31], [3.18, 9.05, 9.39], [3.16, 11.35, 9.46], [4.27, 12.01, 11.24], [-0.05, 9.11, 11.27], [-0.01, 11.39, 11.27], [2.11, 8.29, 11.29], [3.14, 11.33, 13.14], [5.35, 8.34, 13.16], [0.99, 12.13, 13.17], [3.23, 8.98, 13.2], [2.12, 8.33, 14.98], [4.22, 12.13, 14.99], [-0.02, 9.1, 15.04], [-0.03, 11.36, 15.04], [1.08, 12.02, 16.83], [3.14, 9.1, 16.86], [3.19, 11.38, 16.86], [5.3, 8.29, 16.88], [-0.06, 11.33, 18.73], [2.15, 8.34, 18.75], [4.19, 12.13, 18.75], [0.03, 8.98, 18.78], [5.32, 8.33, 20.57], [1.02, 12.13, 20.57], [3.18, 9.1, 20.62], [3.17, 11.36, 20.63], [4.28, 12.02, 22.41], [-0.06, 9.1, 22.44], [-0.01, 11.38, 22.45], [2.1, 8.29, 22.47], [3.13, 11.35, 24.33], [5.36, 8.36, 24.36], [1.02, 12.18, 24.31], [3.24, 8.99, 24.39], [2.18, 8.39, 26.27], [4.22, 12.21, 26.15], [6.35, 9.09, 26.32], [-0.05, 11.35, 26.12], [0.46, 11.86, 28.2], [3.76, 9.39, 27.58], [3.54, 11.52, 28.29], [5.51, 8.14, 28.23], [2.14, 17.43, 7.32], [4.27, 14.47, 7.42], [0.43, 0.24, 8.11], [2.41, 15.39, 8.0], [1.04, 14.38, 9.37], [3.06, 18.14, 9.31], [5.27, 15.12, 9.39], [5.25, 17.42, 9.46], [-0.03, 18.07, 11.24], [2.04, 15.18, 11.27], [2.09, 17.46, 11.27], [4.2, 14.35, 11.29], [5.24, 17.39, 13.14], [1.04, 14.41, 13.16], [3.09, 18.2, 13.17], [5.33, 15.05, 13.2], [4.21, 14.4, 14.98], [-0.08, 18.2, 14.99], [2.07, 15.17, 15.04], [2.06, 17.43, 15.04], [3.18, 18.09, 16.83], [5.24, 15.17, 16.86], [5.29, 17.45, 16.86], [0.99, 14.36, 16.88], [2.04, 17.39, 18.73], [4.24, 14.41, 18.75], [-0.11, 18.2, 18.75], [2.13, 15.05, 18.78], [1.01, 14.4, 20.57], [3.12, 18.2, 20.57], [5.27, 15.17, 20.62], [5.26, 17.43, 20.63], [-0.02, 18.09, 22.41], [2.04, 15.17, 22.44], [2.09, 17.45, 22.45], [4.19, 14.36, 22.47], [5.26, 17.4, 24.31], [1.02, 14.44, 24.35], [3.29, 0.09, 24.23], [5.3, 15.05, 24.37], [4.15, 14.5, 26.21], [0.06, 18.13, 26.08], [1.9, 15.24, 26.31], [2.24, 17.47, 26.1], [2.76, 17.87, 28.19], [5.64, 15.61, 27.49], [5.95, 17.69, 28.28], [0.91, 14.27, 28.15], [5.02, 10.1, 40.13], [1.82, 10.1, 40.7], [1.83, 10.1, 37.59], [5.03, 10.1, 37.21], [5.09, 10.11, 34.26], [1.88, 10.09, 34.28], [2.03, 10.38, 30.16], [5.17, 10.18, 31.26], [4.98, 16.17, 40.13], [1.78, 16.17, 40.7], [1.79, 16.16, 37.59], [4.99, 16.16, 37.21], [4.92, 16.14, 34.21], [1.72, 16.16, 34.31], [1.11, 16.22, 29.99], [4.61, 16.01, 31.17], [1.8, 13.14, 40.13], [5.0, 13.14, 40.7], [5.01, 13.13, 37.59], [1.81, 13.13, 37.21], [1.78, 13.12, 34.26], [4.99, 13.13, 34.32], [4.98, 13.04, 30.02], [1.78, 13.19, 31.28], [5.06, 4.04, 40.13], [1.86, 4.04, 40.7], [1.87, 4.03, 37.59], [5.07, 4.03, 37.21], [5.11, 4.0, 34.21], [1.91, 4.04, 34.23], [2.17, 4.01, 30.14], [5.25, 3.91, 31.19], [1.87, 1.0, 40.13], [5.08, 1.0, 40.7], [5.09, 0.99, 37.59], [1.88, 1.0, 37.21], [1.84, 0.99, 34.23], [5.04, 0.97, 34.27], [4.75, 0.82, 30.13], [1.64, 1.02, 31.22], [1.84, 7.07, 40.13], [5.04, 7.07, 40.7], [5.05, 7.06, 37.59], [1.85, 7.06, 37.21], [1.95, 7.07, 34.19], [5.15, 7.05, 34.12], [5.22, 7.11, 30.7], [2.04, 7.18, 31.08]], "largest_force_eV_per_A": 0.033}, "notes_on_the_results": {"warnings": ["The Fermi level has reached r²SCAN's own conduction band, whose carriers hold it back, so the barriers are less sure. The edges are read just behind the relaxed atoms.", "The joined cell has rearranged, moving an atom of Tb in TbTe by 1.3 Å, and another search could end elsewhere."]}, "run_times": ["structure search with the learned potential PET-MAD and D3 (192 atoms): 417 s on 16 vCPUs (AMD EPYC).", "r²SCAN+rVV10 potentials and edges of a bulk crystal in our DFT code (12 atoms): 20 s on 16 vCPUs (AMD EPYC).", "HSE06 band edges of a bulk crystal in our DFT code (12 atoms): 51 s on 16 vCPUs (AMD EPYC).", "r²SCAN+rVV10 relaxation of a slab in our DFT code, 4 runs (48 to 192 atoms): 146 to 3,991 s each on 16 vCPUs (AMD EPYC, Intel Xeon).", "r²SCAN+rVV10 single point of a slab in our DFT code (192 atoms): 343 s on 60 vCPUs (Intel Xeon).", "r²SCAN+rVV10 single point of a slab in our DFT code, 2 runs (48 to 144 atoms): 149 to 368 s each on 16 vCPUs (Intel Xeon)."]}